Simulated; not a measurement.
{"formula": "LiCm(CO3)2", "space_group": "C2/c", "property": "magnetic ordering temperature, exchange couplings and magnons", "method": {"name": "r²SCAN fit to collinear orders' energies, with a classical Monte Carlo", "program": "The DFT code and UppASD 6.0.2", "known_error": "Our tests had too few crystals with such spins to give its error."}, "notes": ["These values belong to the calculated collinear order, which may well not be the real one, and another order would have others.", "The couplings are from the energies of collinear orders, with the relaxed crystal held. 16 runs were made, in cells of up to 40 atoms. The k-meshes have 24 to 48 points.", "The Curie–Weiss temperature is much rougher than an ordering temperature, and can have the wrong sign where couplings compete.", "With the same couplings, quantum spins S would have mean-field and Curie–Weiss temperatures (S + 1)/S times as large as these classical ones.", "The remaining notes are on the crystal's structure and ground state.", "Nearly all the compounds of Cm from which the hull is built are copies of like elements' compounds, so a missing competing phase is likelier than usual.", "The gap in r²SCAN is typically 20 to 30% too narrow, by our tests.", "With spin–orbit coupling a gap in r²SCAN is usually too narrow, so it needn't be nearer the real one than the gap without.", "r²SCAN can choose the wrong magnetic order, or give one to a crystal that really has none."], "caution": "Some of these results are doubtful; see the notes after them.", "values": {"curie_temperature_K": null}, "structure": {"cell": {"a": 9.976, "b": 7.76, "c": 6.783, "beta": 124.57}, "sites": [["Li", "4e", 0, 0.2455, 0.25], ["Cm", "4e", 0, 0.8042, 0.25], ["C", "8f", 0.2304, 0.4459, 0.6292], ["O", "8f", 0.1201, 0.3326, 0.5598], ["O", "8f", 0.1204, 0.0814, 0.1924], ["O", "8f", 0.2017, 0.4092, 0.022]], "relaxed_in": "r²SCAN", "starting_structure": "a guess, made by putting other elements into another crystal's structure, with its cell estimated from like compounds, by learned potentials and a fit to DFT's volumes"}, "ground_state": {"method": "r²SCAN", "program": "dft", "energy_above_hull_meV_per_atom": 0, "magnetic_order": "ferromagnetic", "kind_of_order_is_decided_in_this_method": false}, "notes_on_the_results": {"notes": ["Because of the f moments of Cm, none of the figures below is given as a value.", "They are fitted to E = −Σ J e·e over pairs of unit vectors, so a positive J favours parallel spins. There are 7 couplings, out to 7.5 Å, which take in those of longer bonds. Of the couplings, 2 are too small to tell from none, and taken as none. The fit misses the energies by 0.00 meV per spin, where those energies span 0.52 meV per spin. The spins are Cm 7.0 μB, by the orders' net moments. Spin–orbit coupling is left out, and the functional describes the f moments of Cm badly, so what follows may be far from the truth. One of the orders lies 0.23 meV per spin below the calculated order.", "The chief couplings in meV, each with the first atom's number of such neighbours: Cm–Cm −0.04 (2 at 4.23 Å), +0.20 (2 at 4.55 Å), −0.03 (2 at 5.81 Å), −0.03 (4 at 6.32 Å), −0.01 (4 at 6.90 Å).", "All of one atom's couplings add up to: Cm +0.11 meV.", "Cooled in UppASD, the model ends in another collinear order, 0.23 meV per spin below this order. That gain is 80.2% of the cooled state's energy. In that state the Cm–Cm pairs at 4.23 Å that are parallel in this order have a mean cosine of −1.00, and the Cm–Cm pairs at 6.32 Å that are parallel in this order have a mean cosine of −1.00.", "In a classical Monte Carlo (UppASD) the cooled state orders at 1.3 K, against 2.2 K in mean field. That state isn't the collinear order that was calculated. The Curie–Weiss temperature is +0.44 K for these classical spins.", "The remaining notes are on the crystal's structure and ground state.", "The magnetic order is undecided, since the lowest states are too close to rank with confidence.", "The gap depends on the order: in r²SCAN and on the same k-points, another state, with opposed spins and no net moment, has a gap that is 0.21 eV wider."]}, "run_times": {"this_property": ["r²SCAN single point, 2 runs (20 atoms, 48 k-points, spin-polarised): 21 to 32 s each on 4 vCPUs (AMD EPYC).", "r²SCAN single point, 14 runs (40 atoms, 24 k-points, spin-polarised): 16 to 48 s each on 16 vCPUs, summing to 6.8 min.", "UppASD, classical Heisenberg Monte Carlo temperature scan with the model's ground state (2 spins and 14 couplings per cell, supercells of some thousands of spins): 28 s on 16 vCPUs (AMD EPYC).", "Together these used 2.0 vCPU-hours."]}}